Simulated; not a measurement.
{"formula": "Ni6Ga5", "space_group": "C2/m", "property": "Bader charges", "method": {"name": "r²SCAN, with Bader's analysis of the density", "program": "our DFT code", "known_error": "In our tests on over 100 crystals, our DFT code's and VASP's mean charges of an element differed by 0.01 e in the median, and by about 0.3 e at most, in perchlorates, where our DFT code's match a calculation with all the electrons."}, "notes": ["Sites are numbered by element in the order of the structure's list, and are given only where an element's atoms differ by 0.05 e or more.", "A Bader charge is not an oxidation state: in a salt it's usually smaller, and in an alloy it also counts how the atoms share the space.", "Our own script averages the atoms' charges, and gives any maximum of the density on a bond between two like atoms of a non-metal or metalloid to those atoms.", "Electrons between the atoms, as in an electride, count as an atom's unless the density has a maximum there."], "values": {"mean_charges_e": {"Ni": -0.29, "Ga": 0.35}, "charges_of_unlike_sites_e": {"Ga1": 0.29, "Ga2": 0.36, "Ga3": 0.36, "Ga4": 0.36}, "mean_basin_volumes_Å3": {"Ni": 11.9, "Ga": 12.6}}, "structure": {"cell": {"a": 9.843, "b": 7.764, "c": 7.467, "beta": 109.54}, "sites": [["Ni", "4e", 0.25, 0.25, 0], ["Ni", "4g", 0, 0.2416, 0], ["Ni", "4i", 0.0845, 0, 0.797], ["Ni", "4i", 0.372, 0, 0.491], ["Ni", "8j", 0.2111, 0.2573, 0.3252], ["Ga", "4i", 0.134, 0, 0.4945], ["Ga", "4i", 0.1655, 0, 0.1415], ["Ga", "4i", 0.3549, 0, 0.8868], ["Ga", "8j", 0.046, 0.303, 0.7044]], "relaxed_in": "r²SCAN", "starting_structure": "a guess, made by putting other elements into another crystal's structure, and relaxing or resizing it with learned potentials"}, "ground_state": {"method": "r²SCAN", "program": "our DFT code", "energy_above_hull_meV_per_atom": 6, "magnetic_order": "none"}, "run_times": {"this_property": ["Our DFT code, r²SCAN single point with Bader charges (22 atoms, 384 k-points): 93 s on 16 vCPUs (Intel Xeon)."]}}